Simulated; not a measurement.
{"formula": "Sr4S3", "space_group": "R-3m", "property": "Bader charges", "method": {"name": "r²SCAN+rVV10, with Bader's analysis of the density", "program": "our DFT code", "known_error": "In our tests on over 100 crystals, our DFT code's and VASP's mean charges of an element differed by 0.01 e in the median, and by about 0.3 e at most, in perchlorates, where our DFT code's match a calculation with all the electrons."}, "notes": ["Sites are numbered by element in the order of the structure's list, and are given only where an element's atoms differ by 0.05 e or more.", "A Bader charge is not an oxidation state: in a salt it's usually smaller, and in an alloy it also counts how the atoms share the space.", "Our own script averages the atoms' charges, and gives any maximum of the density on a bond between two like atoms of a non-metal or metalloid to those atoms.", "Electrons between the atoms, as in an electride, count as an atom's unless the density has a maximum there."], "structure": {"cell": {"a": 4.244, "c": 42.018}, "sites": [["Sr", "6c", 0, 0, 0.1243], ["Sr", "6c", 0, 0, 0.3745], ["S", "3a", 0, 0, 0], ["S", "6c", 0, 0, 0.2503]], "relaxed_in": "r²SCAN+rVV10", "starting_structure": "a guess, made by putting other elements into a known structure and scaling its cell"}, "values": {"mean_charges_e": {"Sr": 1.37, "S": -1.55}, "charges_of_unlike_sites_e": {"Sr1": 1.23, "Sr2": 1.51}, "mean_basin_volumes_Å3": {"Sr": 22.9, "S": 36.1}, "electrons_outside_the_atoms_per_formula_unit": 0.81}, "ground_state": {"method": "r²SCAN+rVV10", "program": "our DFT code", "energy_above_hull_meV_per_atom": 44, "magnetic_order": "none"}, "notes_on_the_results": {"notes": ["The density has maxima away from the nuclei, whose 0.81 electrons per formula unit belong to no atom.", "The basins leave out 8% of the cell, where the density is under 0.001 electrons per bohr³ or belongs to no atom."]}, "run_times": {"this_property": ["Our DFT code, r²SCAN+rVV10 single point with Bader charges (7 atoms, 432 k-points): 18 s on 4 vCPUs (AMD EPYC)."]}}